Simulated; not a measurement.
{"property": "segregation of a dopant, solute or vacancy to a planar fault", "host": "RuAl", "host_structure": "B2", "fault": "antiphase boundary on (1 1 2), with a shift of 1/2[1 1 -1]", "guest": "Ru on a site of Al", "series": ["Guests on sites of Al at the antiphase boundary on (1 1 2), with a shift of 1/2[1 1 -1] in B2 RuAl"], "definition": "A segregation energy is that of the cell with the guest at a site, less that with it at the reference, 11.6 Å from the fault's middle. A negative one means that the fault binds the guest. As the clean fault relaxed, its two sides moved 0.5 Å sideways from the ideal structure's.", "method": "r²SCAN, with plane waves and PAW, in a fixed periodic cell of 160 sites, in which the faults lie 24 Å apart and the guest 8.4 Å from its images. The learned potential PET-MAD, which knows no charge, relaxed 15 starts, with the guest or its neighbours pushed off each site. r²SCAN relaxed every atom, from each ideal site, keeping each start's symmetry. The plane waves faded out smoothly about a cutoff of 450 eV, with Gaussian smearing of 0.2 eV, and energies are taken to zero width. It was relaxed on 3×3×1 k-points, and its energy is on 9×7×2. The DFT code's search for lower electronic states ran on each final structure, on the coarser mesh, and included magnetic ones. PBEsol and RPBE repeated the main sites as single points on r²SCAN's structures, at 360 and 360 eV. The structures were scaled by 0.998 for PBEsol and 1.013 for RPBE, which brings the pure host to that functional's own volume. There is no spin–orbit coupling, and no vibration or temperature. Neighbours are listed out to 3.15 Å, or to 1.22 times the nearest one's distance if that is more. The ideal sites, and any forms of the potential's, were relaxed both from a moment of 2 μB on the guest and from none.", "known_errors": "These segregation energies haven't been checked against measurements. Wider or longer cells, or denser k-meshes, moved the energies of ten substitutional solutes in nonmagnetic elemental metals by 0.005 eV (5%) on average, and at most by 0.02. Larger cells weren't tried in compounds. A search with three times the starts and no symmetry changed one of 13 cases drawn at random, none of them an interstitial, by over 0.01 eV. That was Ni in TiN, by 0.06, which can leave its site in several directions. A metal's expansion is an estimate, corrected by the finer mesh's stress and a guessed stiffness, and can differ by 0.05 Å from its relaxed structure's.", "doubts": ["Some of these results are doubtful; see the notes after them."], "segregation_energy_on_the_site_nearest_the_fault's_middle_eV": {"r2SCAN": -0.948, "PBEsol": -1.176, "RPBE": -0.983}, "agreement": "The methods agree on the sign. They span 0.228, or 22% of their mean size.", "sites": [{"height_ang": -0.69, "segregation_energy_eV": {"r2SCAN": -0.948, "PBEsol": -1.176, "RPBE": -0.983}, "r2SCAN": {"without_the_guest": {"neighbours_ang": "1 Ru at 2.486, 2 Ru at 2.511, 1 Ru at 2.580, 1 Ru at 2.591, 2 Al at 2.611, 1 Ru at 2.814, 3 Al at 2.938, 1 Al at 2.968", "bader_charge_e": 1.97}, "neighbours_ang": "2 Al at 2.552, 1 Ru at 2.581, 2 Ru at 2.597, 1 Ru at 2.603, 1 Al at 2.652, 1 Ru at 2.673, 1 Ru at 2.871, 2 Ru at 2.955, 2 Al at 3.107", "move_off_the_site_ang": 0.32, "bader_charge_e": -0.88, "segregation_on_the_coarser_mesh_eV": -0.976}}, {"height_ang": -1.89, "segregation_energy_eV": {"r2SCAN": -0.029, "PBEsol": -0.311, "RPBE": -0.191}, "r2SCAN": {"without_the_guest": {"neighbours_ang": "2 Ru at 2.516, 1 Ru at 2.557, 1 Ru at 2.589, 1 Ru at 2.594, 2 Ru at 2.650, 1 Al at 2.876, 1 Ru at 2.903, 2 Al at 2.937, 1 Al at 2.968, 2 Al at 3.023", "bader_charge_e": 2.05}, "neighbours_ang": "1 Ru at 2.556, 2 Ru at 2.600, 1 Ru at 2.607, 2 Ru at 2.648, 1 Ru at 2.680, 1 Ru at 2.699, 1 Al at 2.726, 2 Al at 2.803, 1 Al at 3.091", "move_off_the_site_ang": 0.26, "bader_charge_e": -0.3, "moment_muB": 0.8, "segregation_on_the_coarser_mesh_eV": -0.074}}, {"height_ang": -3.09, "segregation_energy_eV": {"r2SCAN": 0.252}, "r2SCAN": {"without_the_guest": {"neighbours_ang": "1 Ru at 2.551, 2 Ru at 2.568, 1 Ru at 2.580, 1 Ru at 2.589, 1 Ru at 2.643, 2 Ru at 2.648, 1 Al at 2.940, 1 Al at 2.945, 2 Al at 2.952, 2 Al at 3.023", "bader_charge_e": 2.1}, "neighbours_ang": "1 Ru at 2.546, 2 Ru at 2.557, 1 Ru at 2.582, 1 Ru at 2.602, 1 Ru at 2.664, 2 Ru at 2.674, 1 Al at 2.951, 3 Al at 2.962, 2 Al at 3.031", "move_off_the_site_ang": 0.02, "bader_charge_e": 0.03, "moment_muB": 1.42, "segregation_on_the_coarser_mesh_eV": 0.207}}, {"height_ang": -10.35, "segregation_energy_eV": {"r2SCAN": -0.009}, "r2SCAN": {"without_the_guest": {"neighbours_ang": "8 Ru at 2.583, 3 Al at 2.982, 3 Al at 2.985", "bader_charge_e": 2.12}, "neighbours_ang": "2 Ru at 2.589, 5 Ru at 2.594, 1 Ru at 2.601, 6 Al at 2.988", "move_off_the_site_ang": 0.0, "bader_charge_e": 0.07, "moment_muB": 1.42, "segregation_on_the_coarser_mesh_eV": -0.022}}, {"height_ang": -11.57, "role": "the reference", "stands_at_eV": 0.0, "r2SCAN": {"without_the_guest": {"neighbours_ang": "8 Ru at 2.583, 5 Al at 2.982, 1 Al at 2.985", "bader_charge_e": 2.12}, "neighbours_ang": "2 Ru at 2.589, 5 Ru at 2.595, 1 Ru at 2.600, 4 Al at 2.987, 2 Al at 2.990", "move_off_the_site_ang": 0.0, "bader_charge_e": 0.07, "moment_muB": 1.42}}], "relaxation_volume_at_the_reference_from_the_cell's_pressure_r2SCAN_ang3": 2.4, "clean_fault_r2SCAN": {"energy_mJ_per_m2": 942, "expansion_along_the_normal_ang": 0.1, "volume_for_each_site_ang3": 13.33}, "perfect_crystal_r2SCAN": {"space_group": "Pm-3m (221)", "unstrained_cell_to_which_the_indices_refer": {"a_ang": 2.983, "b_ang": 2.983, "c_ang": 2.983, "alpha": 90.0, "beta": 90.0, "gamma": 90.0}, "bulk_modulus_at_fixed_shape_and_sites_GPa": 220}, "structures_r2SCAN": {"about": "The atoms are those nearest the guest, in Å from it, with z along the fault's normal.", "cell_ang": [[8.438, 0.0, 0.0], [0.0, 10.334, 0.0], [0.0, -1.344, 24.459]], "at_a_height_of_-0.69_ang": ["Ru 0.000 0.000 0.000", "Al 2.081 0.779 1.254", "Al -2.081 0.779 1.254", "Ru 0.000 -2.571 -0.231", "Ru 2.071 -0.852 -1.314", "Ru -2.071 -0.852 -1.314", "Ru 0.000 2.600 -0.130", "Al 0.000 -0.957 2.473", "Ru 0.000 0.916 -2.511", "Ru 0.000 1.657 2.345", "Ru 2.087 -1.779 1.102", "Ru -2.087 -1.779 1.102", "Al 2.115 1.752 -1.452", "Al -2.115 1.752 -1.452", "Al 0.000 -1.645 -2.690", "Ru 2.103 3.318 1.139", "Ru -2.103 3.318 1.139", "Ru 2.115 -0.152 3.589", "Ru -2.115 -0.152 3.589", "Ru 0.000 -3.527 2.254", "Al 4.219 0.052 -0.239", "Al 2.117 -3.420 -1.497", "Al -2.117 -3.420 -1.497", "Al 2.108 0.113 -3.840", "Al -2.108 0.113 -3.840", "Al 0.000 3.531 -2.660"], "at_the_reference": ["Ru 0.000 0.000 0.000", "Ru 0.000 2.588 0.000", "Ru 0.000 -2.590 0.000", "Ru -2.117 0.866 1.223", "Ru -2.116 -0.865 -1.227", "Ru 2.117 0.866 1.223", "Ru 2.116 -0.865 -1.227", "Ru 0.000 -0.866 2.450", "Ru 0.000 0.865 -2.452", "Al 0.000 1.721 2.438", "Al 0.000 -1.723 -2.439", "Al -2.116 -1.722 1.217", "Al 2.116 -1.722 1.217", "Al -2.116 1.724 -1.222", "Al 2.116 1.724 -1.222", "Al 4.219 -0.003 -0.002", "Al 0.000 3.451 -2.440", "Al 0.000 -3.452 2.440", "Al -2.114 3.454 1.218", "Al -2.115 0.005 3.661", "Al 2.114 3.454 1.218", "Al 2.115 0.005 3.661", "Al -2.114 -3.452 -1.223", "Al 2.114 -3.452 -1.223", "Al -2.115 0.000 -3.665", "Al 2.115 0.000 -3.665"]}, "notes_on_the_results": {"doubts": ["The guest's moment differs by over 1 μB between sites, so their energies are of unlike magnetic states.", "The guest made whole atomic planes slide, by up to 0.36 Å, which a lone guest couldn't do, so its energy there may be too low."]}, "run_times": ["r²SCAN relaxation of the perfect crystal, in the DFT code (2 atoms): 15 s on 8 vCPUs (AMD EPYC).", "a search of a boundary's structures on the learned potential PET-MAD (40 atoms): 31 s on 16 vCPUs (Intel Xeon).", "r²SCAN relaxation of a fault, with single points of it and of the perfect crystal, in the DFT code (40 atoms): 887 s on 16 vCPUs (AMD EPYC).", "a search of a guest's sites and forms on the learned potential PET-MAD (160 atoms): 71 s on 16 vCPUs (AMD EPYC).", "r²SCAN runs of the wide cell without a guest, in the DFT code, 2 runs (160 atoms): 278 to 367 s each on 16 vCPUs (AMD EPYC, AMD EPYC 9755).", "r²SCAN relaxation and single point of a guest at one site, in the DFT code (160 atoms): 1,561 s on 16 vCPUs (Intel Xeon).", "r²SCAN relaxation and single point of a guest at one site, in the DFT code, 8 runs (160 atoms): 842 to 5,528 s each on 32 vCPUs (AMD EPYC, Intel Xeon).", "r²SCAN relaxation and single point of a guest at one site, in the DFT code (160 atoms): 53 s on one H100.", "PBEsol search for the perfect crystal's volume, in the DFT code (2 atoms): 6 s on 8 vCPUs (AMD EPYC).", "PBEsol single points on r²SCAN's structures, in the DFT code, 2 runs (160 atoms): 491 to 717 s each on 32 vCPUs (AMD EPYC 9755).", "PBEsol single points on r²SCAN's structures, in the DFT code (160 atoms): 606 s on 16 vCPUs (Intel Xeon 6975P-C).", "RPBE search for the perfect crystal's volume, in the DFT code (2 atoms): 9 s on 8 vCPUs (AMD EPYC).", "RPBE single points on r²SCAN's structures, in the DFT code, 2 runs (160 atoms): 788 to 1,262 s each on 32 vCPUs (AMD EPYC 9755).", "RPBE single points on r²SCAN's structures, in the DFT code (160 atoms): 855 s on 16 vCPUs (AMD EPYC 9755)."]}